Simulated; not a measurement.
{"formula": "Y2SiO4S", "space_group": "Pbcm", "property": "dielectric response", "method": {"name": "r²SCAN perturbation theory, at 0 K", "program": "dft", "known_error": "In our tests against measurements, in r²SCAN, electronic permittivities of main-group and closed-shell compounds were typically 4% too high (65 crystals), and static ones under 20 were 4% off (85, mostly measured at room temperature)."}, "notes": ["The indices and the reflectance, at normal incidence, hold well below the gap and above the vibrations, and the polarisability is by Clausius and Mossotti's relation. A single permittivity is a mean over directions, and the single index and the reflectance follow from the mean electronic permittivity. The principal indices are listed lowest first, and the birefringence is their spread.", "Tensors have x along a and y in the plane of a and b, and a Born tensor is that of the atom at its site's listed position, with a row for each direction of the field. An element's sites are numbered in the structure's order.", "The listed frequencies are harmonic, at Γ and transverse, with each degenerate set given once. Stability away from Γ wasn't calculated.", "The remaining notes are on the crystal's structure and ground state.", "The gap in r²SCAN is typically 20 to 30% too narrow, by our tests."], "caution": "Some of these results are doubtful; see the notes after them.", "values": {"static_permittivity": 15.8, "electronic_permittivity": 4.28, "ionic_permittivity": 11.5, "refractive_index": 2.07, "principal_refractive_indices": [2.045, 2.081, 2.084], "birefringence": 0.039, "reflectance_below_the_gap": 0.121, "electronic_polarisability_Å3_per_formula_unit": 13.9, "static_permittivity_tensor": [[13.3, 0, 0], [0, 16.2, 0], [0, 0, 17.9]], "electronic_permittivity_tensor": [[4.18, 0, 0], [0, 4.34, 0], [0, 0, 4.33]], "born_charges_e": [{"site": "Y1", "mean": 3.88, "tensor": [[3.66, 0, 0], [0, 3.86, 0.16], [0, 0.37, 4.12]]}, {"site": "Y2", "mean": 3.91, "tensor": [[3.92, -0.12, 0], [0.07, 4.23, 0], [0, 0, 3.57]]}, {"site": "Si", "mean": 3.28, "tensor": [[3.65, 0, 0], [0, 2.82, -0.17], [0, -0.35, 3.37]]}, {"site": "O1", "mean": -2.23, "tensor": [[-2.08, -0.24, -0.05], [-0.32, -2.56, 0.22], [-0.07, 0.19, -2.04]]}, {"site": "O2", "mean": -2.19, "tensor": [[-2.49, -0.49, 0.11], [-0.34, -1.79, 0.06], [0.06, 0.07, -2.28]]}, {"site": "S", "mean": -2.23, "tensor": [[-2.09, 0.57, 0], [0.8, -2.2, 0], [0, 0, -2.41]]}], "infrared_active_frequencies_cm-1": [79, 81, 126, 132, 147, 154, 177, 192, 198, 224, 224, 240, 241, 265, 270, 282, 290, 296, 310, 320, 354, 365, 409, 431, 446, 522, 529, 541, 552, 859, 867, 877, 934, 957, 994], "permittivity_that_each_adds": [0.68, 1.45, 0.17, 0.71, 0.03, 0.36, 0.01, 2.48, 0.34, 0.07, 0.4, 0.02, 1.76, 0.03, 0.26, 1.64, 0.01, 0.01, 0.17, 0.0, 0.01, 0.0, 0.0, 0.07, 0.13, 0.0, 0.09, 0.12, 0.03, 0.05, 0.0, 0.16, 0.1, 0.15, 0.01], "other_optical_frequencies_cm-1": [81, 97, 97, 107, 110, 117, 144, 154, 157, 175, 177, 177, 180, 182, 198, 206, 217, 221, 222, 231, 245, 247, 250, 253, 259, 268, 280, 283, 284, 290, 315, 322, 322, 333, 350, 352, 354, 385, 442, 455, 464, 479, 495, 528, 562, 567, 571, 591, 854, 863, 869, 878, 903, 941, 942, 943, 949, 957], "highest_polar_longitudinal_frequency_cm-1": 1017}, "structure": {"cell": {"a": 6.061, "b": 6.916, "c": 10.669}, "sites": [["Y", "4c", 0.1141, 0.25, 0], ["Y", "4d", 0.348, 0.529, 0.25], ["Si", "4c", 0.6192, 0.25, 0], ["O", "8e", 0.2184, 0.5679, 0.0289], ["O", "8e", 0.4575, 0.2383, 0.6218], ["S", "4d", 0.0353, 0.8278, 0.25]], "relaxed_in": "r²SCAN", "starting_structure": "a guess, made by putting other elements into another crystal's structure, and relaxing or resizing it with learned potentials"}, "ground_state": {"method": "r²SCAN", "program": "dft", "energy_above_hull_meV_per_atom": 0, "magnetic_order": "none"}, "notes_on_the_results": {"notes": ["The k-mesh may be coarse for the vibrations. It wasn't refined further, since a small error in their forces would change the static permittivity by under 4%.", "Of the 11.5 that the ions add to the mean permittivity, 2.48 comes from the vibration at 192 cm⁻¹ (kinetic energy 52% S, 25% Y and 23% O), 1.76 from that at 241 cm⁻¹ (34% O, 29% Y and 27% S) and 1.64 from that at 282 cm⁻¹ (39% O, 36% Y and 20% S). The lowest vibration that adds 0.1 or more is at 79 cm⁻¹ (73% Y and 17% O), and adds 0.68. The polar vibrations' mean frequency, weighted by what each adds and taken over inverse squares, is 146 cm⁻¹.", "The lowest optical vibration's kinetic energy is 73% Y and 17% O, and the highest one's 55% O and 44% Si.", "The structure's symmetry forbids piezoelectricity."]}, "run_times": {"this_property": ["r²SCAN DFPT Γ-point phonons, permittivity and Born charges with their ground state (32 atoms, 24 k-points, further k-points of its own for the field's response): 2.1 min on 16 vCPUs (AMD EPYC)."]}}